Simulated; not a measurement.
{"formula": "GeIrS", "space_group": "P2_1/c", "property": "lattice thermal conductivity", "of": {"temperature_K": 600}, "method": {"name": "the phonons' Boltzmann equation with three-phonon, four-phonon and isotope scattering, and wave-like tunnelling between branches, on forces from r²SCAN", "program": "The DFT code, phono3py 4.13 and FourPhonon 1.3, with our own scripts for the force constants", "known_error": "In our test of r²SCAN near 300 K on 44 crystals that are bonded in three dimensions, it lay typically 13% above single crystals' measured values and 50% above polycrystals', and one in ten was off by a factor of 2."}, "notes": ["The conductivity is a mean over directions, for the perfect lattice as it is at 0 K, whether or not that survives to this temperature.", "The force constants were fitted to the forces in 118 randomly displaced supercells, with Born charges found by perturbation theory with r²SCAN.", "The strongest bonds set the cubic forces' share, which says little of a loosely held atom.", "The carriers' medians are weighted by the heat that each mode carries, and that of the free path needn't be the product of the other two. These medians follow whichever modes still carry the heat, so more scattering can raise them.", "Branches are counted from the lowest at each wavevector.", "The phonons' mesh has 729 wavevectors, and a listed mode's share of the heat is that of all its equivalent wavevectors together. The modes nearest Γ also stand for the longer waves that the mesh misses, so their shares, and those of the lowest frequencies, depend on the mesh.", "Tunnelling between branches is in the conductivity, and is left out of the shares of the heat and of the medians.", "The grains' walls are taken to scatter every phonon. The values by axis within one grain include tunnelling.", "The crystal is taken as perfectly ordered, and any mixing of its elements on one kind of site, as in a solid solution, would usually lower the conductivity, and greatly if their masses differ widely.", "Wavevectors q are in the reciprocal axes of the conventional cell.", "The values leave out spin–orbit coupling."], "values": {"conductivity_W_per_m_K": 10, "conductivity_by_axis_W_per_m_K": {"a": 8.9, "b": 11, "c": 10}, "isotopically_pure_conductivity_W_per_m_K": 10, "conductivity_in_100_nm_grains_W_per_m_K": 6.1, "conductivity_by_axis_within_one_100_nm_grain_W_per_m_K": {"a": 5.2, "b": 7.1, "c": 6.2}, "frequency_below_which_heat_is_carried_in_100_nm_grains_cm-1": {"50%": 82, "90%": 131}, "percent_of_heat_by_the_lowest_three_branches_in_100_nm_grains": 73, "lattice_thermal_diffusivity_mm2_per_s": 4.2, "isochoric_heat_capacity_MJ_per_m3_K": 2.41, "heat_carriers": {"median_free_path_nm": 53, "median_speed_km_per_s": 2.8, "median_lifetime_ps": 18, "percent_of_heat_capacity_that_carries_half_the_heat": 1.5}, "frequency_below_which_heat_is_carried_cm-1": {"50%": 70, "90%": 119}, "percent_of_heat_by_frequency_cm-1": {"0 to 20": 6, "20 to 40": 16, "40 to 60": 17, "60 to 80": 22, "80 to 100": 20, "100 to 120": 8, "120 to 140": 5, "over 140": 5}, "percent_of_heat_by_branch": {"1": 32, "2": 24, "3": 26, "4": 5, "5": 3, "6": 2, "7 to 36": 8}, "modes_that_carry_the_most_heat": [{"branch": 1, "at": "q = (0, 0, 1/9)", "equivalent_wavevectors": 2, "frequency_cm-1": 19, "speed_km_per_s": 3.0, "lifetime_ps": 190, "percent_of_heat": 1.7}, {"branch": 1, "at": "q = (1/9, 0, 0)", "equivalent_wavevectors": 2, "frequency_cm-1": 19, "speed_km_per_s": 2.8, "lifetime_ps": 200, "percent_of_heat": 1.6}, {"branch": 3, "at": "q = (0, 1/9, 0)", "equivalent_wavevectors": 2, "frequency_cm-1": 36, "speed_km_per_s": 5.7, "lifetime_ps": 50, "percent_of_heat": 1.6}, {"branch": 3, "at": "q = (1/9, 0, −1/9)", "equivalent_wavevectors": 2, "frequency_cm-1": 38, "speed_km_per_s": 5.0, "lifetime_ps": 57, "percent_of_heat": 1.5}, {"branch": 3, "at": "q = (0, 0, 1/9)", "equivalent_wavevectors": 2, "frequency_cm-1": 36, "speed_km_per_s": 5.3, "lifetime_ps": 50, "percent_of_heat": 1.4}, {"branch": 3, "at": "q = (1/9, 1/9, 0)", "equivalent_wavevectors": 4, "frequency_cm-1": 47, "speed_km_per_s": 5.0, "lifetime_ps": 31, "percent_of_heat": 1.4}, {"branch": 3, "at": "q = (0, 1/9, 1/9)", "equivalent_wavevectors": 4, "frequency_cm-1": 49, "speed_km_per_s": 5.2, "lifetime_ps": 28, "percent_of_heat": 1.3}, {"branch": 3, "at": "q = (1/9, 0, 0)", "equivalent_wavevectors": 2, "frequency_cm-1": 35, "speed_km_per_s": 5.1, "lifetime_ps": 47, "percent_of_heat": 1.3}], "heat_capacity_weighted_anharmonic_linewidth_percent_of_frequency": 0.78, "cubic_forces_at_classical_thermal_displacements_percent_of_harmonic": 18, "four_phonon_percent_of_heat_carrying_phonons_scattering": 5, "tunnelling_percent_of_conductivity": 1}, "structure": {"cell": {"a": 5.955, "b": 5.985, "c": 6.099, "beta": 112.92}, "sites": [["Ge", "4e", 0.1631, 0.1347, 0.3194], ["Ir", "4e", 0.2376, 0.5028, 0.2111], ["S", "4e", 0.3406, 0.6169, 0.6289]], "relaxed_in": "r²SCAN", "starting_structure": "a guess, made by putting other elements into a known structure and scaling its cell"}, "ground_state": {"method": "r²SCAN", "program": "dft", "energy_above_hull_meV_per_atom": 0, "magnetic_order": "none"}, "notes_on_the_results": {"notes": ["The conductivity would be 5% higher without four-phonon scattering, and 1% lower in the relaxation-time approximation.", "Our own correction for the longest sound waves, which phono3py's mesh samples poorly, gives 10% of the conductivity.", "By the fitted force constants, the lowest optical mode at Γ is 106 cm⁻¹, with 67% of its kinetic energy on Ir and 26% on Ge; and the lowest mode of the waves that double the cell, at q = (1/2, 0, 0), is 70 cm⁻¹, moving the atoms mostly along c, with 66% of its kinetic energy on Ir and 27% on Ge. A mode can be low because its atoms are heavy, so these shares needn't show which atom is held most loosely.", "A separate calculation of its harmonic spectrum, by frozen waves, found no imaginary mode at its own wavevectors.", "The remaining notes are on the crystal's structure and ground state.", "At its size, the gap in r²SCAN is typically 20 to 40% too narrow, by our tests, and can be under half the real one."]}, "run_times": {"this_property": ["Drawing of randomly displaced supercells: 2 s on 4 vCPUs (AMD EPYC).", "r²SCAN single point, 92 runs: from 8 s (48 atoms, 2×2×2 k-mesh) to 56 s (60 atoms, 9 k-points) on 16 vCPUs (Intel Xeon), summing to 28 min.", "r²SCAN single point, 30 runs: from 20 s (36 atoms, 2×2×2 k-mesh) to 54 s (36 atoms, 12 k-points) on 4 vCPUs (Intel Xeon), summing to 17 min.", "r²SCAN DFPT permittivity and Born charges with their ground state (12 atoms, 120 k-points, 504-point k-mesh for the density and further k-points of its own for the field's response): 4.0 min on 16 vCPUs (Intel Xeon).", "phono3py and FourPhonon, phonon Boltzmann transport with three-phonon scattering and randomly sampled four-phonon processes, after a fit of force constants to given forces (12 atoms, 729 three-phonon q-points): 6.0 min on 16 vCPUs (AMD EPYC).", "Together these used 11 vCPU-hours."]}}